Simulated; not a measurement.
{"series": "Wet etching by OH⁻, with 2 further water molecules: Si–OSiH₃, with OH or F on the centre", "what_changes": "the number of F groups on the centre", "about": "These values are gathered from the members' own records, and the series may have further members that aren't given here. A pair of members is compared in the methods that have both. The methods disagree on it if two put it in opposite orders, each by more than any stated margin, and it's otherwise too close to tell if one is within that margin. Signs are counted likewise. A percentage is null where the mean size is within the margin. Agreement between methods doesn't show that they're right.", "quantities": [{"quantity": "the free-energy barrier at 25 °C, in kJ/mol, as the largest rise from the separate reactants, their complex or an intermediate", "methods_and_checks": ["Each cluster is a free molecule, whose name gives the bond that breaks after a dash, or as atoms 1 and 2 of its SMILES, and one step's rate isn't a film's etch rate. The functionals' values are def2-TZVPD single points by PySCF 2.15.1, in SMD water unless another continuum is named, on B3LYP-D4's structures, which a learned potential proposed, and with B3LYP-D4's vibrations. Any CCSD(T) is Psi4 1.11's DLPNO, with MP2's correction to the basis limit and ωB97M-V's solvation. The separate reactants are the cluster alone, and the etchant with its waters, each at 1 mol/L but for water, which is pure. Every method's barrier is along the path whose top is the lowest found by ωB97M-V, though it may start from a minimum beside that path, and every method's highest free energy is on that same path, which needn't be the lowest by the other methods. These calculations missed their check against measurements. ωB97M-V's barriers are 13 kJ/mol (17%) off on average for molecules in water, and order 49 of 53 clearly different pairs rightly, but its differences are about as far off as the measured ones are large. Against films' etch rates it's 27 kJ/mol (30%) off for Si, Ge and their compounds, and 44 (54%) too low for metals' oxides. It orders only 24 of 35 clear pairs of films rightly, and wrongly makes nitride faster than silica in dilute HF, and Ge slower than Si in H₂O₂.", "Water's own path also runs in such a bath, so a barrier above water's doesn't mean that this etchant slows the step."], "members": [{"member": "Si(OH)₃–OSiH₃", "note": "Associative.", "ωB97M-V": 49.3, "PBE0-D3(BJ)": 56.4, "r²SCAN-D4": 49.7, "LC-ωPBE-D3(BJ)": 53.6, "CCSD(T)": 52.9, "ωB97M-V in C-PCM": 44.2}, {"member": "Si(OH)₂F–OSiH₃", "note": "Associative.", "ωB97M-V": 55.9, "PBE0-D3(BJ)": 59.3, "r²SCAN-D4": 52.6, "LC-ωPBE-D3(BJ)": 58.2, "CCSD(T)": 61.7, "ωB97M-V in C-PCM": 50.8}, {"member": "Si(OH)F₂–OSiH₃", "note": "Associative.", "ωB97M-V": 54.3, "PBE0-D3(BJ)": 53.5, "r²SCAN-D4": 47.5, "LC-ωPBE-D3(BJ)": 55.8, "CCSD(T)": 59.0, "ωB97M-V in C-PCM": 54.1}, {"member": "SiF₃–OSiH₃", "note": "Associative.", "ωB97M-V": 72.1, "PBE0-D3(BJ)": 69.2, "r²SCAN-D4": 59.8, "LC-ωPBE-D3(BJ)": 67.2, "CCSD(T)": 85.4, "ωB97M-V in C-PCM": 73.7}], "agreement": {"margin": 4.0, "all methods": {"on_each_member's_sign": {"agree": 4, "disagree": 0}, "on_each_pair's_order": {"agree": 3, "disagree": 0, "too_close_to_tell": 3}}, "PBE0-D3(BJ) against ωB97M-V": {"on_each_member's_sign": {"agree": 4, "disagree": 0}, "on_each_pair's_order": {"agree": 3, "disagree": 0, "too_close_to_tell": 3}, "mean_difference": 1.7, "mean_absolute_difference_as_percent_of_the_mean_size": 6.1, "mean_absolute_difference_in_changes_between_members_as_percent_of_their_mean_size": 48.9}, "r²SCAN-D4 against ωB97M-V": {"on_each_member's_sign": {"agree": 4, "disagree": 0}, "on_each_pair's_order": {"agree": 3, "disagree": 0, "too_close_to_tell": 3}, "mean_difference": -5.5, "mean_absolute_difference_as_percent_of_the_mean_size": 9.8, "mean_absolute_difference_in_changes_between_members_as_percent_of_their_mean_size": 59.4}, "LC-ωPBE-D3(BJ) against ωB97M-V": {"on_each_member's_sign": {"agree": 4, "disagree": 0}, "on_each_pair's_order": {"agree": 4, "disagree": 0, "too_close_to_tell": 2}, "mean_difference": 0.8, "mean_absolute_difference_as_percent_of_the_mean_size": 5.6, "mean_absolute_difference_in_changes_between_members_as_percent_of_their_mean_size": 40.6}, "CCSD(T) against ωB97M-V": {"on_each_member's_sign": {"agree": 4, "disagree": 0}, "on_each_pair's_order": {"agree": 5, "disagree": 0, "too_close_to_tell": 1}, "mean_difference": 6.85, "mean_absolute_difference_as_percent_of_the_mean_size": 11.8, "mean_absolute_difference_in_changes_between_members_as_percent_of_their_mean_size": 43.1}, "ωB97M-V in C-PCM against ωB97M-V": {"on_each_member's_sign": {"agree": 4, "disagree": 0}, "on_each_pair's_order": {"agree": 5, "disagree": 0, "too_close_to_tell": 1}, "mean_difference": -2.2, "mean_absolute_difference_as_percent_of_the_mean_size": 5.2, "mean_absolute_difference_in_changes_between_members_as_percent_of_their_mean_size": 35.7}}}, {"quantity": "the path's highest free energy above the separate reactants at 25 °C, in kJ/mol", "methods_and_checks": ["Each cluster is a free molecule, whose name gives the bond that breaks after a dash, or as atoms 1 and 2 of its SMILES, and one step's rate isn't a film's etch rate. The functionals' values are def2-TZVPD single points by PySCF 2.15.1, in SMD water unless another continuum is named, on B3LYP-D4's structures, which a learned potential proposed, and with B3LYP-D4's vibrations. Any CCSD(T) is Psi4 1.11's DLPNO, with MP2's correction to the basis limit and ωB97M-V's solvation. The separate reactants are the cluster alone, and the etchant with its waters, each at 1 mol/L but for water, which is pure. Every method's barrier is along the path whose top is the lowest found by ωB97M-V, though it may start from a minimum beside that path, and every method's highest free energy is on that same path, which needn't be the lowest by the other methods. These calculations missed their check against measurements. ωB97M-V's barriers are 13 kJ/mol (17%) off on average for molecules in water, and order 49 of 53 clearly different pairs rightly, but its differences are about as far off as the measured ones are large. Against films' etch rates it's 27 kJ/mol (30%) off for Si, Ge and their compounds, and 44 (54%) too low for metals' oxides. It orders only 24 of 35 clear pairs of films rightly, and wrongly makes nitride faster than silica in dilute HF, and Ge slower than Si in H₂O₂.", "Water's own path also runs in such a bath, so a barrier above water's doesn't mean that this etchant slows the step."], "members": [{"member": "Si(OH)₃–OSiH₃", "ωB97M-V": 23.9, "PBE0-D3(BJ)": 28.9, "r²SCAN-D4": 21.1, "LC-ωPBE-D3(BJ)": 31.2, "CCSD(T)": 27.7, "ωB97M-V in C-PCM": 14.4}, {"member": "Si(OH)₂F–OSiH₃", "ωB97M-V": 19.8, "PBE0-D3(BJ)": 21.4, "r²SCAN-D4": 12.8, "LC-ωPBE-D3(BJ)": 25.7, "CCSD(T)": 25.4, "ωB97M-V in C-PCM": 6.3}, {"member": "Si(OH)F₂–OSiH₃", "ωB97M-V": 4.4, "PBE0-D3(BJ)": 5.4, "r²SCAN-D4": -1.1, "LC-ωPBE-D3(BJ)": 7.5, "CCSD(T)": 11.3, "ωB97M-V in C-PCM": -9.0}, {"member": "SiF₃–OSiH₃", "ωB97M-V": 30.3, "PBE0-D3(BJ)": 33.7, "r²SCAN-D4": 28.3, "LC-ωPBE-D3(BJ)": 34.0, "CCSD(T)": 33.4, "ωB97M-V in C-PCM": 33.8}], "agreement": {"margin": 4.0, "all methods": {"on_each_member's_sign": {"agree": 3, "disagree": 1}, "on_each_pair's_order": {"agree": 4, "disagree": 0, "too_close_to_tell": 2}}, "PBE0-D3(BJ) against ωB97M-V": {"on_each_member's_sign": {"agree": 4, "disagree": 0}, "on_each_pair's_order": {"agree": 6, "disagree": 0}, "mean_difference": 2.75, "mean_absolute_difference_as_percent_of_the_mean_size": 14.0, "mean_absolute_difference_in_changes_between_members_as_percent_of_their_mean_size": 16.9}, "r²SCAN-D4 against ωB97M-V": {"on_each_member's_sign": {"agree": 3, "disagree": 0, "too_close_to_tell": 1}, "on_each_pair's_order": {"agree": 6, "disagree": 0}, "mean_difference": -4.32, "mean_absolute_difference_as_percent_of_the_mean_size": 22.1, "mean_absolute_difference_in_changes_between_members_as_percent_of_their_mean_size": 21.6}, "LC-ωPBE-D3(BJ) against ωB97M-V": {"on_each_member's_sign": {"agree": 4, "disagree": 0}, "on_each_pair's_order": {"agree": 5, "disagree": 0, "too_close_to_tell": 1}, "mean_difference": 5.0, "mean_absolute_difference_as_percent_of_the_mean_size": 25.5, "mean_absolute_difference_in_changes_between_members_as_percent_of_their_mean_size": 18.1}, "CCSD(T) against ωB97M-V": {"on_each_member's_sign": {"agree": 4, "disagree": 0}, "on_each_pair's_order": {"agree": 5, "disagree": 0, "too_close_to_tell": 1}, "mean_difference": 4.85, "mean_absolute_difference_as_percent_of_the_mean_size": 24.7, "mean_absolute_difference_in_changes_between_members_as_percent_of_their_mean_size": 16.1}, "ωB97M-V in C-PCM against ωB97M-V": {"on_each_member's_sign": {"agree": 3, "disagree": 1}, "on_each_pair's_order": {"agree": 6, "disagree": 0}, "mean_difference": -8.23, "mean_absolute_difference_as_percent_of_the_mean_size": 50.9, "mean_absolute_difference_in_changes_between_members_as_percent_of_their_mean_size": 67.1}}}]}